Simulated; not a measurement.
{"formula": "K3IrO5", "space_group": "P3_121", "property": "effective masses", "method": {"name": "r²SCAN without spin–orbit coupling or phonons, as the bare bands' conductivity masses, averaged over each edge's carriers at 300 K", "program": "The DFT code and BoltzTraP2 26.3.1"}, "notes": ["A carrier's mass is the harmonic mean over directions.", "The distance to the next band is the least at one k-point, among the states within 0.1 eV of the edge.", "The masses are averaged over magnetic domains.", "Spin–orbit coupling on its heavy atoms can change the masses markedly.", "The moments are held in their order, which a real crystal may have lost at 300 K. Another order, even of nearly the same energy, can halve or double a heavy mass.", "Values are capped at 50 mₑ. A heavier mass is only rough, and the interpolation's noise can make it far too light.", "The remaining notes are on the crystal's structure and ground state.", "With spin–orbit coupling a gap in r²SCAN is usually too narrow, so it needn't be nearer the real one than the gap without.", "The magnetic orders were compared without spin–orbit coupling, which is strong on Ir, and can change which is lowest.", "r²SCAN can choose the wrong magnetic order, or give one to a crystal that really has none."], "caution": "Some of these results are doubtful; see the notes after them.", "structure": {"cell": {"a": 6.1, "c": 14.479}, "sites": [["K", "3a", 0.2815, 0, "1/3"], ["K", "6c", 0.0883, 0.3739, 0.9162], ["Ir", "3b", 0.3807, 0, "5/6"], ["O", "3b", 0.6767, 0, "5/6"], ["O", "6c", 0.1538, 0.8473, 0.9245], ["O", "6c", 0.2249, 0.6946, 0.7646]], "relaxed_in": "r²SCAN", "starting_structure": "a guess, made by putting other elements into another crystal's structure, and relaxing or resizing it with learned potentials"}, "values": {"electron_mass_mₑ": 11, "electron_masses_by_direction_mₑ": {"in the ab plane": 7.7, "along c": "over 50"}, "electron_density_of_states_mass_mₑ": 8.0, "effective_density_of_conduction_states_at_300_K_per_cm3": 5.7e+20, "distance_to_the_next_conduction_band_of_its_spin_eV": 0.0, "hole_mass_mₑ": 19, "hole_masses_by_direction_mₑ": {"in the ab plane": 13, "along c": "over 50"}, "hole_density_of_states_mass_mₑ": 9.8, "effective_density_of_valence_states_at_300_K_per_cm3": 7.7e+20, "distance_to_the_next_valence_band_of_its_spin_eV": 0.0}, "ground_state": {"method": "r²SCAN", "program": "dft", "energy_above_hull_meV_per_atom": 0, "magnetic_order": "antiferromagnetic"}, "notes_on_the_results": {"notes": ["Electrons: 7.65 mₑ in the ab plane and over 380 along c, with a harmonic mean of 11.4. Their density-of-states mass, with all bands and valleys, is 7.99 mₑ. At the edge's own wavevector, the next band of its spin lies 0.09 eV higher. Among the states within 0.1 eV of the edge, that vertical distance falls to zero.", "Holes: 13.3 mₑ in the ab plane and 170 along c, with a harmonic mean of 19.2. Their density-of-states mass, with all bands and valleys, is 9.82 mₑ. At the edge's own wavevector, the next band of its spin lies 0.08 eV lower. Among the states within 0.1 eV of the edge, that vertical distance falls to zero.", "The gap of these bands, 0.97 eV, is well under HSE06's, 2.20, so their edges may be other states than the real ones, or have other shapes.", "The magnetic cell is twice as large as the crystal's primitive cell. That folds the bands, so the next band can be the same one, brought from another wavevector.", "The remaining notes are on the crystal's structure and ground state.", "The ground state's band edges weren't searched for again with spin–orbit coupling, so its gap with that may be too wide.", "Without a U, the gap in r²SCAN of a compound with moments on an open d shell can be several times too narrow."], "on_the_method": {"known_error": "We have no test on magnets or on bands as narrow as its electrons' and holes', whose masses depend strongly on the functional, and whose real carriers often hop as small polarons."}}, "run_times": {"this_property": ["r²SCAN single point with band energies, 4 runs (54 atoms, 54 k-points, spin-polarised): from 2.6 min (bands at 21 k-points) to 20 min (bands at 320 k-points) on 16 vCPUs (Intel Xeon), summing to 46 min.", "BoltzTraP2, band interpolation and Boltzmann transport (54 atoms, 24 bands, 144 irreducible k-points): 4 s on 4 vCPUs (Intel Xeon).", "Together these used 12 vCPU-hours."]}}